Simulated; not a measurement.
{"formula": "Y2AgSn", "space_group": "Amm2", "property": "plasma frequency and Fermi velocity", "method": {"name": "r²SCAN", "program": "The DFT code and BoltzTraP2 26.3.1", "known_error": "In our tests on 28 metals, its plasma frequencies missed the measured ones by 13% in the median and were mostly too high, most of all in the magnets Fe and FeSn, at 1.7 and 2.6 times the measured."}, "notes": ["BoltzTraP2 interpolated the bands from 335 irreducible k-points. The sums over the Fermi surface are at 300 K, without spin–orbit coupling. The plasma frequency is Drude's, unscreened. All electrons are taken to have one mean free path λ, which isn't calculated. Correlations that make electrons heavier are left out."], "values": {"plasma_frequency_eV": 2.59, "rms_fermi_velocity_1e5_m_per_s": 3.83, "resistivity_times_mean_free_path_1e-16_ohm_m2": 29.4, "lowest_plasma_frequency_eV": 1.95, "highest_plasma_frequency_eV": 3.52, "resistivity_times_mean_free_path_along_best_axis_1e-16_ohm_m2": 17.3, "resistivity_times_mean_free_path_along_worst_axis_1e-16_ohm_m2": 45.7}, "structure": {"cell": {"a": 4.445, "b": 4.228, "c": 11.323}, "sites": [["Y", "2a", 0, 0, 0], ["Y", "2b", 0.5, 0, 0.2795], ["Ag", "2a", 0, 0, 0.7253], ["Sn", "2b", 0.5, 0, 0.5594]], "relaxed_in": "r²SCAN", "starting_structure": "a guess, made by putting other elements into a known structure and scaling its cell"}, "ground_state": {"method": "r²SCAN", "program": "dft", "energy_above_hull_meV_per_atom": 68, "magnetic_order": "none"}, "notes_on_the_results": {"notes": ["The plasma frequency is 3.52 eV along b, 1.99 along a and 1.95 along c, with a root mean square of 2.59. On their own k-mesh, these sums have 0.47 states per eV and atom at the Fermi level.", "The resistivity times λ is 17.3 × 10⁻¹⁶ Ω m² along b, 44.7 along c and 45.7 along a, with a harmonic mean of 29.4."]}, "run_times": {"this_property": ["r²SCAN single point with band energies, 3 runs (4 atoms, 400 k-points): from 20 s (bands at 132 k-points) to 31 s (bands at 320 k-points) on 4 vCPUs (AMD EPYC), summing to 76 s.", "BoltzTraP2, band interpolation and Boltzmann transport, 2 runs (4 atoms, 5 bands): 4 s (132 irreducible k-points) and 4 s (335 irreducible k-points) on 4 vCPUs (AMD EPYC).", "Together these used 5.6 vCPU-minutes."]}}